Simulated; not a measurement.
{"formula": "Fr2CrVS4", "space_group": "Fddd", "property": "orbital make-up of the electronic states", "method": {"name": "r²SCAN+rVV10, with Löwdin's projections of the states", "program": "our DFT code", "known_error": "In our tests on 61 crystals, our DFT code and VASP agreed within 0.05 eV on a centre and 1 point on a share nine times in ten, but another choice of orbitals often changes a share by 10 to 60% of itself, and typically moves a centre by 0.1 eV, or by 0.3 for an early metal's d and 0.7 for a metal's p."}, "notes": ["Our DFT code projects the states on free atoms' orbitals, made orthogonal by Löwdin's method, and our own script averages over energy, so counts and shares are approximate.", "A shell's centre is the mean energy of the middle 80% of its filled states, over all its element's atoms, and its marks are the means around their 10% and 90% points. Its count includes its share of the bonds, so a formally empty shell has one too.", "Energies are from the valence-band top, and states are counted down to −17 eV. A shell may have gaps between its marks, so its centre is a mean and needn't be a level. Weight in a distant band can pull a mark far out, and the centre too.", "The shares of the highest filled and the lowest empty state are means over any states that are degenerate with them. Those within 0.3 eV can differ, since a flatter band nearby can outweigh that state.", "The rest of the states lies in shells that aren't named, such as most elements' outer s, or in no orbital, as between the atoms. Most metals' empty p shells aren't projected on, so their neighbours' counts and shares take in part of that weight.", "The values leave out spin–orbit coupling.", "The remaining notes are on the crystal's structure and ground state.", "Nearly all the compounds of Fr from which the hull is built are copies of like elements' compounds, so a missing competing phase is likelier than usual.", "Without a U, the gap in r²SCAN+rVV10 of a compound with moments on an open d shell can be several times too narrow.", "r²SCAN+rVV10 can choose the wrong magnetic order, or give one to a crystal that really has none."], "caution": "The crystal's structure or ground state is in some doubt; see the notes after the results.", "values": {"filled_shells": {"Cr 3d": {"electrons_per_atom": 4.9, "centre_eV": -2.22, "lower_mark_eV": -5.1, "upper_mark_eV": -0.3}, "V 3d": {"electrons_per_atom": 3.7, "centre_eV": -2.67, "lower_mark_eV": -5.9, "upper_mark_eV": -0.3}, "S 3p": {"electrons_per_atom": 4.8, "centre_eV": -3.31, "lower_mark_eV": -4.5, "upper_mark_eV": -1.9}}, "shares_within_0.3_eV_of_the_valence_band_top_percent": {"Cr 3d": 37, "S 3p": 32, "V 3d": 26, "the rest": 5}, "shares_within_0.3_eV_of_the_conduction_band_bottom_percent": {"V 3d": 40, "Cr 3d": 28, "S 3p": 27, "the rest": 6}, "shares_of_the_highest_filled_state_percent": {"Cr 3d": 44, "S 3p": 41, "V 3d": 11, "the rest": 4}, "shares_of_the_lowest_empty_state_percent": {"Cr 3d": 52, "S 3p": 31, "V 3d": 10, "the rest": 7}}, "structure": {"origin_choice": 2, "cell": {"a": 5.73, "b": 13.954, "c": 24.658}, "sites": [["Fr", "16g", 0.125, 0.125, 0.2995], ["Cr", "8a", 0.125, 0.125, 0.125], ["V", "8b", 0.125, 0.125, 0.625], ["S", "32h", 0.1166, 0.2833, 0.8266]], "relaxed_in": "r²SCAN+rVV10", "starting_structure": "a guess, made by putting other elements into a known structure and scaling its cell"}, "ground_state": {"method": "r²SCAN+rVV10", "program": "our DFT code", "energy_above_hull_meV_per_atom": 67, "magnetic_order": "antiferromagnetic"}, "notes_on_the_results": {"notes": ["The remaining notes are on the crystal's structure and ground state.", "In its magnetic order, a distortion shifts atoms by up to 0.04 Å, which is averaged out in the structure that is given."]}, "run_times": {"this_property": ["Our DFT code, r²SCAN+rVV10 single point with density of states (32 atoms, 36 k-points, 240-point k-mesh for the density of states, spin-polarised): 15 min on 16 vCPUs (Intel Xeon)."]}}